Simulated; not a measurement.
{"reaction": "HfCl4 + Si(NH2)(OSiH3)3 → Hf(NH2)Cl3 + SiCl(OSiH3)3", "site": "Si(NH2)(OSiH3)3 stands for an amino group on oxide. The surface is silicon oxynitride.", "what": "Exchange. It breaks Hf–Cl and Si–N, and makes Hf–N and Si–Cl.", "about": "In area-selective deposition, unwanted growth often starts at a few sites or flaws of the surface that should stay bare. This is one first reaction at such a site, of a precursor, a fragment of one, an inhibitor, a co-reactant or a by-product. The second reactant is a small molecule that stands for one site of a surface, and its other groups only cap the bonds that would go on into the solid. It's free in the gas, so it lacks the solid's stiffness, crowding and neighbouring sites, and a cap that bends round and binds can set a value or a trend. Each molecule is taken as a monomer, though some dimerise, as many of Al's do. The entropies and rates are those of two free molecules, so they don't give a chance of sticking to a surface. The reaction was listed by rule, so the same pair may react faster in another way, and its molecules may never have been made. A complex may be held by a cap, and needn't be the lowest. Formulas show which atoms were joined at the start, and no multiple bonds.", "method": {"program": "PySCF 2.15.1, in Gaussian basis sets with density fitting. Elements beyond Kr have scalar-relativistic core potentials, and lighter ones no relativity.", "search": "The learned potential OrbMol-v2 searched each molecule's shapes, conformers and spins. It sought the path from random guesses with the bonds half made, and by drawing the free molecules together, and followed each saddle down on both sides. Isomers of one complex are taken to interconvert freely.", "structures": "The lowest few forms of each molecule and the lowest path's saddles were relaxed in ωB97X-D3(BJ), in def2-TZVP with def2-SVP on C and H. So were that path's intermediates, and the reactants' complex and the deepest one where the potential binds them by over 34 kJ/mol, in one whole spin. That functional also gave the harmonic vibrations (by finite differences), the dipoles, the Mayer bond orders and the Hirshfeld charges, whose free atoms are spherical, spin-restricted Hartree–Fock ones.", "energies": "Single points on those structures in def2-TZVPD, with no counterpoise correction. ωB97M-V is the main method, and each molecule has the spin that is lowest in it. Open shells are unrestricted, and so is a singlet saddle, pair's complex or molecule with a partly filled d shell, where ωB97X-D3(BJ) finds that lower. Those states were tested for stability only in that functional, from which the others start. The d⁰ molecules of Cr, Ru and Os were tested too, unless a doubt says otherwise, but are taken as open shells only where all four functionals prefer that by 8 kJ/mol or more, since exact exchange favours it. Other singlet molecules are restricted and untested. r²SCAN has no exact exchange, and usually puts barriers too low. Spin–orbit coupling is left out, but for the levels of free O, OH and halogen atoms, which are from separate first-order PBE0 runs in our DFT code.", "CCSD(T)": "On restricted Hartree–Fock orbitals with a frozen core, in def2-TZVPP, plus MP2's change on going to def2-QZVPP. It isn't extrapolated to a complete basis. Transition metals' outer s and p shells, and the d shells of Ga to Br and In to I, are correlated in these valence bases with no counterpoise correction, which overbinds their saddles and complexes (by up to 26 kJ/mol, or 39%, in a few tests in MP2).", "thermal_terms": "Ideal gases at 1 bar, of rigid rotors with unscaled harmonic vibrations, each in one conformer. The entropy of modes under about 100 cm⁻¹ is damped by Grimme's formula. All the methods share these terms.", "rates": "Transition-state theory from the free reactants over each saddle, with Eckart's tunnelling. That is in series with their meeting, as hard spheres 5 Å across, and with the products' parting, by detailed balance with such a meeting (or for a single product, with its falling apart at kT/h). They're forward rates, in the limit of high pressure, with any complex in a steady state. An error of 10 kJ/mol changes one eightfold at 300 °C. The shared entropies' error can be tenfold too, and isn't in the spread."}, "known_errors": ["Against measurements on small molecules, ωB97M-V missed three of our five marks. Its reaction enthalpies are off by 7 kJ/mol on average (8%) in 27 cases with no transition metal, which passed, and by 20 (24%) in 14 with one, which missed. Its 16 rates of abstraction are off threefold on average, which passed. Its 12 other rates are off twentyfold, and their changes between like cases by 106%, which missed. The worst are its only two of transition metals: Ti(NMe2)4 with NH3 is ten million times too slow, for no known reason, and Fe(CO)4 with H2, which changes spin, 20,000 times too fast. Its 20 activation energies are off by 7 kJ/mol (42%), which missed. In that order CCSD(T), which lacks that Ti case, is off by 6%, 16%, elevenfold, eightfold and 21%. Four more cases have no calculated rate. Nearly all the rates are of silanes and germanes, and none is of Mo, W, Ru, Rh or Ir, nor of an exchange between centres, a silylation, an addition to an oxo or a transfer of O.", "DFT refines only the potential's lowest saddle for a stage, unless that fails. ", "No site's model was checked against a measurement on a surface. So a small difference between two sites may be chance."], "molecules": {"HfCl4": {"spin": "singlet", "reacting_bonds": ["Hf–Cl 2.31 Å, order 1.17"], "charges_e": ["Hf +0.66"], "dipole_D": 0.0, "symmetry_number": 12}, "Si(NH2)(OSiH3)3": {"spin": "singlet", "reacting_bonds": ["Si–N 1.70 Å, order 1.31"], "charges_e": ["Si +0.58"], "dipole_D": 1.16, "symmetry_number": 1}, "Hf(NH2)Cl3": {"spin": "singlet", "reacting_bonds": ["Hf–N 2.00 Å, order 1.21"], "charges_e": ["Hf +0.70"], "dipole_D": 2.76, "symmetry_number": 1}, "SiCl(OSiH3)3": {"spin": "singlet", "reacting_bonds": ["Si–Cl 2.06 Å, order 1.12"], "charges_e": ["Si +0.57"], "dipole_D": 0.12, "symmetry_number": 3}}, "reaction_enthalpy_at_298_K_kJ_mol": {"ωB97M-V": 45.1, "PW6B95-D3(BJ)": 47.8, "PBE0-D3(BJ)": 46.1, "r²SCAN-D4": 46.8, "CCSD(T)": 45.6, "range": "2.7 kJ/mol, 6% of their mean size", "signs": "agree"}, "of_which_zero_point_kJ_mol": -4.3, "reaction_entropy_at_298_K_J_mol_K": 38.8, "ωB97M-V_reaction_free_energy_at_1_bar_kJ_mol": {"100 °C": 31.0, "200 °C": 27.8, "300 °C": 24.6, "400 °C": 21.4}, "doubts": ["Some of these results are doubtful; see the notes after them."], "notes_on_the_results": {"doubts": ["The pair has a bound form at -127 kJ/mol in ωB97M-V, far under both the free reactants and the products. Unless only a cap holds that, the molecule may stay on the site instead, or react in another way.", "The highest saddle is also held by another of the model's groups (Hf–O 2.26 Å, order 0.37). Unless that is a neighbouring group of the site itself, a surface may not offer it, so the saddle may lie too low.", "Its highest saddle lies below the free reactants in electronic energy, where transition-state theory overstates the rate. No barrier was sought on the way into the complex before it."]}, "run_times": ["search over shapes, conformers and spins, with the learned potential OrbMol-v2, 4 runs (5 to 19 atoms): 17 to 65 s each on 4 vCPUs (AMD EPYC, Intel Xeon).", "ωB97X-D3(BJ) relaxations and vibrations, and single points in four functionals, in PySCF, 2 runs (5 to 7 atoms): 181 to 221 s each on 8 vCPUs (AMD EPYC).", "ωB97X-D3(BJ) relaxations and vibrations, and single points in four functionals, in PySCF, 2 runs (17 to 19 atoms): 846 to 1,183 s each on 16 vCPUs (AMD EPYC).", "search for a reaction's path, with the learned potential OrbMol-v2, 2 runs (24 atoms): 1,475 to 1,547 s each on 16 vCPUs (AMD EPYC).", "ωB97X-D3(BJ) saddle search and vibrations, and single points in four functionals, in PySCF, 2 runs (24 atoms): 3,172 to 4,479 s each on 32 vCPUs (AMD EPYC, Intel Xeon).", "ωB97X-D3(BJ) relaxation of a complex, its vibrations, and single points in four functionals, in PySCF, 2 runs (24 atoms): 5,548 to 5,777 s each on 32 vCPUs (AMD EPYC).", "CCSD(T) in a triple-zeta basis, and MP2 in that and a quadruple-zeta one, in PySCF, 2 runs (5 to 7 atoms): 256 to 579 s each on 8 vCPUs (AMD EPYC).", "CCSD(T) in a triple-zeta basis, and MP2 in that and a quadruple-zeta one, in PySCF, 2 runs (17 to 19 atoms): 2,219 to 2,468 s each on 32 vCPUs (AMD EPYC)."]}